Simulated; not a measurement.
{"formula": "Mg2TcN3", "space_group": "P-1", "property": "effective masses", "method": {"name": "r²SCAN without spin–orbit coupling or phonons, as the bare bands' conductivity masses, averaged over each edge's carriers at 300 K", "program": "The DFT code and BoltzTraP2 26.3.1", "known_error": "We have no test on magnets, whose masses depend strongly on the functional."}, "notes": ["A carrier's mass is the harmonic mean over directions.", "The distance to the next band is the least at one k-point, among the states within 0.1 eV of the edge.", "The moments are held in their order, which a real crystal may have lost at 300 K. Another order, even of nearly the same energy, can halve or double a heavy mass.", "The remaining notes are on the crystal's structure and ground state.", "r²SCAN can choose the wrong magnetic order, or give one to a crystal that really has none."], "caution": "Some of these results are doubtful; see the notes after them.", "structure": {"cell": {"a": 5.396, "b": 5.65, "c": 5.703, "alpha": 65.82, "beta": 65.41, "gamma": 67.57}, "sites": [["Mg", "2i", 0.0769, 0.4278, 0.2516], ["Mg", "2i", 0.4159, 0.7458, 0.587], ["Tc", "2i", 0.275, 0.9271, 0.0772], ["N", "2i", 0.0534, 0.7784, 0.9273], ["N", "2i", 0.258, 0.6163, 0.3807], ["N", "2i", 0.4206, 0.091, 0.2476]], "relaxed_in": "r²SCAN", "starting_structure": "a guess, made by putting other elements into another crystal's structure, and relaxing or resizing it with learned potentials"}, "values": {"electron_mass_mₑ": 2.5, "electron_masses_by_direction_mₑ": {"at 11° from [101]": 1.6, "at 27° from [1−1−1]": 2.8, "at 21° from [11−1]": 5.0}, "electron_density_of_states_mass_mₑ": 3.5, "effective_density_of_conduction_states_at_300_K_per_cm3": 1.7e+20, "distance_to_the_next_conduction_band_of_its_spin_eV": 0.02, "hole_mass_mₑ": 2.2, "hole_masses_by_direction_mₑ": {"at 16° from the normal to the bc plane": 1.3, "at 8° from c": 2.2, "at 8° from the normal to the ac plane": 6.8}, "hole_density_of_states_mass_mₑ": 3.2, "effective_density_of_valence_states_at_300_K_per_cm3": 1.4e+20, "distance_to_the_next_valence_band_of_its_spin_eV": 0.17}, "ground_state": {"method": "r²SCAN", "program": "dft", "energy_above_hull_meV_per_atom": 0, "magnetic_order": "antiferromagnetic"}, "notes_on_the_results": {"notes": ["The gap of these bands, 0.86 eV, is well under HSE06's, 1.89, so their edges may be other states than the real ones, or have other shapes.", "The magnetic cell is twice as large as the crystal's primitive cell. That folds the bands, so the next band can be the same one, brought from another wavevector.", "The remaining notes are on the crystal's structure and ground state.", "Without a U, the gap in r²SCAN of a compound with moments on an open d shell can be several times too narrow."]}, "run_times": {"this_property": ["r²SCAN single point with band energies, 5 runs (24 atoms, 168 k-points, spin-polarised): from 34 s (bands at 114 k-points) to 60 s (bands at 320 k-points) on 16 vCPUs (AMD EPYC), summing to 3.9 min.", "BoltzTraP2, band interpolation and Boltzmann transport (24 atoms, 10 bands, 637 irreducible k-points): 17 s on 4 vCPUs (AMD EPYC).", "Together these used 63 vCPU-minutes."]}}